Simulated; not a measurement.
{"subject": "Segregation of Pt to the Σ3 (111)[1-10] symmetric tilt boundary of Cu (fcc)", "series": ["Guests at the Σ3 (111)[1-10] symmetric tilt boundary of Cu (fcc), in which the guest changes", "Pt at the grain boundaries of Cu (fcc), in which the boundary changes", "Pt at the Σ3 (111)[1-10] symmetric tilt boundary of fcc metals, in which the host changes"], "method": "Plane-wave PAW r²SCAN, at a cutoff of 570 eV, with no spin–orbit coupling, zero-point energy or entropy. The periodic cell has 144 sites and one guest for every 0.66 nm² of the boundary, 8.8 Å from its images. Its size is fixed, and its second boundary, whose atoms are held, is 12.4 Å away. The learned potential PET-MAD proposed forms at the boundary from 15 starts. r²SCAN relaxed 2 of those forms, mostly the likeliest to be lowest. The perfect crystal, in a cell of 108 sites, was searched likewise. The starts had the guest both on sites and in holes, and an atom that it replaces goes to the perfect crystal. A guest beside a vacancy wasn't tried, and a large one may lie lower there. Relaxations ran to 0.015 eV/Å, looser than the program's default, on 6 k-points with a Gaussian smearing of 0.25 eV. Each energy is a single point on 35 k-points, at a smearing of 0.15 eV, with a search for lower electronic states, extrapolated to no smearing. In those the program solves a few k-points and interpolates to the rest, which isn't its default, and the search's trials take a coarser mesh. The other cells' meshes are about as dense. The other methods are such single points on r²SCAN's lowest structures, scaled to their own volume of Cu: PBEsol (360 eV, lengths × 0.9964) and RPBE (360 eV, lengths × 1.0269). Neighbours are an element's atoms up to 1.25 times as far as its nearest. A segregation energy is a form's energy less that of the guest's lowest form in the perfect crystal, so a negative one means that the boundary binds it. Whether the guest would dissolve or precipitate isn't tested.", "known_errors": "In our tests on 14 cases in metals, twice the area moved the lowest segregation energy by 0.04 eV on average (6% of the mean size, and at most 0.20 eV), and the change in the work of separation by 0.05 eV on average (5% of the mean size, and at most 0.39 eV). Harder searches on other potentials found a form over 0.05 eV lower, in the bulk or at the boundary, in none of 40 random cases, and on the faces in 1 of 40.", "lab_check": "This sort missed its lab check, of segregation energies in metals. Differences between guests' enthalpies in one metal were off by 0.43 eV, or 139% of their measured size. The median of three of our higher-energy boundaries stood for a polycrystal. Ours is the lowest site's energy at 0 K, while a measurement is made hot, and averages over many sites.", "clean_boundary": {"method": "r²SCAN", "crystal": "fcc", "sigma": 3, "disorientation_deg": 60.0, "energy_J_m2": 0.024, "excess_volume_A": -0.0, "work_of_separation_J_m2": 3.15, "roomiest_hole_radius_A": 1.79, "roomiest_hole_radius_in_the_bulk_A": 1.79, "repeat_in_coincidence_cells": 1, "found_by": "A search of 3,379 trials on interatomic potentials, ranked by the learned PET-MAD, varied the grains' slide, the boundary's number of atoms and its repeat, at the crystal's composition. r²SCAN relaxed the lowest candidates, and this is the lowest of those that ended soundly, or the simplest that ties with it."}, "in_the_perfect_crystal": [{"form": "in place of Cu", "r²SCAN": {"site_without_the_guest": {"neighbours": "12 Cu at a mean 2.53 Å", "Voronoi_volume_A3": 11.4}, "guest_to_neighbours_A": {"Cu": [2.57, 2.57, 2.57, 2.57, 2.57, 2.58, 2.58, 2.58, 2.58, 2.58, 2.58, 2.58]}, "guest_Voronoi_volume_A3": 12.1, "largest_move_of_the_host_A": 0.05, "guest_Bader_charge_e": -0.74}}], "at_the_boundary": [{"form": "in place of Cu, on the plane", "such_places_per_nm2": 18.06, "r²SCAN": {"site_without_the_guest": {"neighbours": "12 Cu at a mean 2.53 Å", "Voronoi_volume_A3": 11.4}, "guest_to_neighbours_A": {"Cu": [2.57, 2.57, 2.57, 2.57, 2.57, 2.57, 2.58, 2.58, 2.58, 2.58, 2.58, 2.58]}, "guest_Voronoi_volume_A3": 12.1, "largest_move_of_the_host_A": 0.07, "guest_Bader_charge_e": -0.74, "segregation_energy_eV": 0.02}}, {"form": "in place of Cu, 2.1 Å from the plane", "such_places_per_nm2": 36.13, "r²SCAN": {"site_without_the_guest": {"neighbours": "12 Cu at a mean 2.53 Å", "Voronoi_volume_A3": 11.4}, "guest_to_neighbours_A": {"Cu": [2.57, 2.57, 2.57, 2.57, 2.57, 2.57, 2.57, 2.57, 2.57, 2.58, 2.58, 2.58]}, "guest_Voronoi_volume_A3": 12.0, "largest_move_of_the_host_A": 0.07, "guest_Bader_charge_e": -0.74, "segregation_energy_eV": 0.02}}], "lowest_form": {"segregation_energy_eV": {"r²SCAN": 0.02, "PBEsol": 0.02, "RPBE": 0.01}, "agreement": "In r²SCAN, PBEsol and RPBE the value is within 0.05 eV of zero."}, "cohesion": {"method": "The cell is parted at the weakest cut that was found for the clean boundary (others may be as weak) by 13 Å of vacuum, with a dipole correction, and relaxed. The change in the work of separation is the guest's energy on the faces less that in its lowest form at the boundary (Rice and Wang's measure), so a positive one strengthens it and a negative one embrittles it. This is ideal brittle parting, with no plasticity, and it matters only as far as the guest gathers there. r²SCAN relaxed 2 of the potential's forms on the faces.", "lab_check": "This sort passed its lab check, of the sign of a guest's effect on cohesion in metals. Most of those measurements are loose, and the size of the change is unchecked.", "with_the_guest_in_its_lowest_form_on_or_just_under_either_face": {"form": "in place of Cu, in the outermost plane of a face", "r²SCAN": {"site_without_the_guest": {"neighbours": "9 Cu at a mean 2.52 Å"}, "guest_to_neighbours_A": {"Cu": [2.56, 2.56, 2.56, 2.56, 2.56, 2.56, 2.57, 2.57, 2.58]}, "largest_move_of_the_host_A": 0.07, "guest_Bader_charge_e": -0.7, "change_in_work_function_eV": 0.06, "segregation_energy_eV": -0.16}, "change_in_work_of_separation_eV_per_guest": {"r²SCAN": -0.18, "PBEsol": -0.13, "RPBE": -0.11}, "at_this_coverage": {"r²SCAN": {"J_m2": -0.04, "percent_of_the_clean_work": -1.4}}, "agreement": "The methods agree on the sign. In r²SCAN, PBEsol and RPBE it lowers the work of separation of the boundary. They span 0.07 eV, or 39% of the largest."}, "with_the_guest_left_where_that_cut_finds_it": "the same form"}, "structure": {"about": "The lowest form at the boundary, relaxed in r²SCAN, in Å, from the guest outwards. The boundary is normal to z.", "cell": [[7.585, -4.379, 0.0], [7.585, 4.379, 0.0], [0.0, 0.0, 24.772]], "atoms": "Pt 0.00 0.00 0.00; Cu -1.29 2.22 0.00; Cu -2.57 0.01 0.00; Cu 2.57 0.01 0.00; Cu 1.28 -2.23 0.00; Cu 1.29 2.22 0.00; Cu -1.28 -2.23 0.00; Cu -1.28 0.74 2.11; Cu -1.28 0.74 -2.11; Cu 1.29 0.74 2.11; Cu 0.01 -1.49 2.11; Cu 1.29 0.74 -2.11; Cu 0.01 -1.49 -2.11; Cu 0.01 2.91 2.07; Cu -2.52 -1.46 2.07; Cu 0.01 2.91 -2.08; Cu -2.52 -1.46 -2.08; Cu 2.53 -1.46 -2.07; Cu 2.53 -1.46 2.07; Cu 0.00 4.37 0.00; Cu -3.78 -2.18 0.00; Cu 3.78 -2.18 0.00; Cu -3.79 0.73 2.08; Cu -3.79 0.73 -2.08; Cu 3.81 0.73 2.07; Cu 3.81 0.73 -2.08; Cu 0.01 1.45 4.15; Cu -1.25 -0.74 4.15; Cu 0.01 1.45 -4.15; Cu -1.25 -0.74 -4.15; Cu 1.28 -0.74 4.15; Cu 1.28 -0.74 -4.15; Cu -5.06 0.00 0.00; Cu 5.06 0.00 0.00; Cu -2.52 1.46 4.14; Cu -2.52 1.46 -4.15; Cu 2.55 1.46 4.14; Cu 0.01 -2.93 4.14; Cu 2.55 1.46 -4.14; Cu 0.01 -2.93 -4.14; Cu -5.04 -1.46 2.08; Cu -5.04 -1.46 -2.08; Cu -1.25 3.64 4.14; Cu -3.78 -0.73 4.14; Cu -1.25 3.64 -4.14; Cu -3.78 -0.73 -4.14; Cu 1.28 3.64 4.14; Cu 1.28 3.64 -4.14; Cu -2.51 -2.93 4.14; Cu -2.51 -2.93 -4.14; Cu 5.05 -1.46 -2.08; Cu 5.06 -1.46 2.08; Cu 3.80 -0.73 4.14; Cu 3.80 -0.73 -4.14; Cu 0.02 -0.01 6.21; Cu 0.02 -0.01 -6.21; Cu -6.31 0.72 2.07; Cu -6.32 0.72 -2.08; Cu -5.05 1.45 4.14; Cu -5.05 1.45 -4.14; Cu -1.25 2.18 6.20; Cu -2.51 -0.01 6.20; Cu -1.25 2.18 -6.21; Cu -2.51 -0.01 -6.21; Cu 6.33 0.72 -2.08; Cu 6.33 0.72 2.08; Cu 1.28 2.18 6.20; Cu -1.25 -2.20 6.20; Cu 1.28 2.18 -6.21; Cu -1.25 -2.20 -6.21; Cu 2.54 -0.01 6.20; Cu 1.28 -2.20 6.20; Cu 2.54 -0.01 -6.21; Cu 1.28 -2.20 -6.21; Cu -3.78 2.18 6.20; Cu 0.02 4.37 6.20; Cu -3.78 2.18 -6.20; Cu 0.02 4.37 -6.20; Cu -3.77 -2.20 6.20; Cu -3.77 -2.20 -6.20; Cu -5.04 -0.01 6.20; Cu -5.04 -0.01 -6.20; Cu 5.07 -0.01 6.20; Cu 5.07 -0.01 -6.20; Cu -1.25 0.72 8.26; Cu -1.25 0.72 -8.26; Cu 1.28 0.72 8.26; Cu 0.02 -1.47 8.26; Cu 1.28 0.72 -8.27; Cu 0.02 -1.47 -8.27; Cu 0.02 2.91 8.26; Cu -2.51 -1.47 8.26; Cu 0.02 2.91 -8.26; Cu -2.51 -1.47 -8.26; Cu 2.55 -1.47 8.26; Cu 2.55 -1.47 -8.26; Cu -2.51 2.91 8.26; Cu -3.78 0.72 8.26; Cu -2.51 2.91 -8.26; Cu -3.78 0.72 -8.26; Cu 2.55 2.91 -8.26; Cu 3.81 0.72 8.26; Cu 3.81 0.72 -8.26; Cu -5.04 -1.47 8.26; Cu -6.30 0.72 8.26; Cu -6.30 0.72 -8.26; Cu 0.02 1.44 10.32; Cu -1.24 -0.75 10.32; Cu 0.02 1.44 -10.32; Cu -1.24 -0.75 -10.32; Cu 1.29 -0.75 10.32; Cu 1.29 -0.75 -10.32; Cu 6.34 0.72 8.26; Cu 6.34 0.72 -8.26; Cu -2.51 1.44 10.32; Cu -2.51 1.44 -10.32; Cu 2.55 1.44 10.32; Cu 0.02 -2.94 10.32; Cu 2.55 1.44 -10.32; Cu 0.02 -2.94 -10.32; Cu -1.24 3.63 10.32; Cu -3.77 -0.74 10.32; Cu -1.24 3.63 -10.32; Cu -3.77 -0.75 -10.32; Cu 1.29 3.63 10.32; Cu 1.29 3.63 -10.32; Cu 3.81 -0.75 10.32; Cu 3.81 -0.75 -10.32; Cu -5.04 1.44 10.32; Cu -5.03 1.44 -10.32; Cu 5.08 1.44 10.32; Cu 5.08 1.44 -10.32; Cu 0.03 -0.02 12.38; Cu -1.24 2.17 12.38; Cu -2.50 -0.02 12.38; Cu 1.29 2.17 12.38; Cu -1.24 -2.21 12.38; Cu 2.56 -0.02 12.38; Cu 1.29 -2.21 12.38; Cu -3.76 2.17 12.38; Cu 0.03 4.36 12.38; Cu 3.82 2.17 12.38; Cu -5.03 -0.02 12.38; Cu 5.08 -0.02 12.38"}, "run_times": ["relaxations with the learned potential PET-MAD, which propose the guest's sites, 3 runs (108 to 144 atoms): 122 to 442 s each on 16 vCPUs (AMD EPYC).", "r²SCAN relaxation, 4 runs (108 to 109 atoms): 110 to 1,784 s each on 8 vCPUs (AMD EPYC, Intel Xeon).", "r²SCAN single point, with a search for lower electronic states, in the DFT code, 5 runs (108 to 144 atoms): 41 to 105 s each on one H100.", "PBEsol stresses of the perfect crystal, for its lattice, in the DFT code (1 atoms): 4 s on 16 vCPUs (AMD EPYC).", "PBEsol single point, with a search for lower electronic states, in the DFT code, 2 runs (108 atoms): 552 to 699 s each on 8 vCPUs (AMD EPYC, Intel Xeon).", "RPBE stresses of the perfect crystal, for its lattice, in the DFT code (1 atoms): 5 s on 16 vCPUs (AMD EPYC).", "RPBE single point, with a search for lower electronic states, in the DFT code, 2 runs (108 atoms): 526 to 604 s each on 8 vCPUs (AMD EPYC).", "r²SCAN relaxation, 3 runs (144 atoms): 11 to 25 s each on one H100.", "r²SCAN relaxation, 4 runs (144 atoms): 255 to 657 s each on 16 vCPUs (Intel Xeon).", "r²SCAN single point, with a search for lower electronic states, in the DFT code, 2 runs (144 atoms): 66 to 98 s each on one H200.", "PBEsol single point, with a search for lower electronic states, in the DFT code, 4 runs (144 atoms): 23 to 39 s each on one H100.", "RPBE single point, with a search for lower electronic states, in the DFT code, 4 runs (144 atoms): 24 to 33 s each on one H100.", "r²SCAN relaxation (144 atoms): 16 s on one H200."]}